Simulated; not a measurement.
{"formula": "FrRb2Ag3As2", "space_group": "R-3m", "property": "Bader charges", "method": {"name": "r²SCAN+rVV10, with Bader's analysis of the density", "program": "our DFT code", "known_error": "In our tests on over 100 crystals, our DFT code's and VASP's mean charges of an element differed by 0.01 e in the median, and by about 0.3 e at most, in perchlorates, where our DFT code's match a calculation with all the electrons."}, "notes": ["A Bader charge is not an oxidation state: in a salt it's usually smaller, and in an alloy it also counts how the atoms share the space.", "Our own script averages the atoms' charges, and gives any maximum of the density on a bond between two like atoms of a non-metal or metalloid to those atoms.", "The values leave out spin–orbit coupling.", "The remaining notes are on the crystal's structure and ground state.", "Nearly all the compounds of Fr from which the hull is built are copies of like elements' compounds, so a missing competing phase is likelier than usual.", "The gap in r²SCAN+rVV10 is typically 20 to 30% too narrow, by our tests."], "values": {"mean_charges_e": {"Fr": 0.73, "Rb": 0.74, "Ag": -0.13, "As": -0.91}, "mean_basin_volumes_Å3": {"Fr": 41.7, "Rb": 27.1, "Ag": 25.7, "As": 34.3}}, "structure": {"cell": {"a": 6.183, "c": 21.893}, "sites": [["Fr", "3a", 0, 0, 0], ["Rb", "6c", 0, 0, 0.4097], ["Ag", "9d", 0.5, 0, 0.5], ["As", "6c", 0, 0, 0.2495]], "relaxed_in": "r²SCAN+rVV10", "starting_structure": "a guess, made by putting other elements into another crystal's structure, with its cell estimated from like compounds, by learned potentials and a fit to DFT's volumes"}, "ground_state": {"method": "r²SCAN+rVV10", "program": "our DFT code", "energy_above_hull_meV_per_atom": 0, "magnetic_order": "none"}, "run_times": {"this_property": ["Our DFT code, r²SCAN+rVV10 single point with Bader charges (8 atoms, 196 k-points): 51 s on 4 vCPUs (Intel Xeon)."]}}